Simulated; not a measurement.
{"subject": "Diffusion of Ir's own atoms along the Σ3 (112)[1-10] symmetric tilt boundary of Ir (fcc)", "series": ["Solutes and the host's own atoms diffusing along the Σ3 (112)[1-10] symmetric tilt boundary of Ir (fcc), in which the moving element changes", "Diffusion of the host's own atoms along grain boundaries of Ir (fcc), in which the boundary changes", "Diffusion of the host's own atoms along the Σ3 (112)[1-10] symmetric tilt boundary of metals, in which the host changes"], "method": "Plane-wave PAW r²SCAN, at a cutoff of 570 eV, with no spin–orbit coupling, zero-point energy, tunnelling or entropy. The periodic cell has 128 sites and one defect, 8.6 Å from its images. Its size is fixed, as are the atoms at its second boundary, 12.8 Å away. The perfect crystal's cell has 108 sites, and meshes that are about as dense. A learned potential proposed the defect's forms and the hops between them, some of several atoms at once, within about 4.5 Å of the boundary. An optimiser of ours then relaxed on r²SCAN's forces the forms that might be lowest, and the forms and saddles of the lowest routes, aiming at 0.03 eV/Å, on 5 k-points and with a Gaussian smearing of 0.25 eV. Those runs had no spin. Each relaxed hop was traced from end to end, in steps that move no atom by more than about 1 Å, so a short one may have no points but its ends and its top. No frequencies were calculated. Each energy is a single point on 31 k-points, with a search for lower electronic states, extrapolated from a smearing of 0.15 eV. There the program solves a few k-points and interpolates to the rest, and the search's trials take a coarser mesh. The other methods are such single points on r²SCAN's deciding structures, on 31 k-points, scaled to their own volume of Ir: PBEsol (330 eV, lengths × 0.9959) and RPBE (330 eV, lengths × 1.011). Lengths, charges and moments are r²SCAN's. A route is a chain of hops that carries the defect on without end, at least partly along the named direction, and its migration barrier is its highest point over that defect's lowest form. An activation energy adds the cost of forming that defect, with the host's atoms taken from or given to the perfect crystal.", "known_errors": "In random cases without a gap, a second search, twice as hard and on another potential, changed the easiest direction's value by 0.03 eV on average (2% of the mean value), and by over 0.1 eV in 4 of 32, and the other direction's by 0.02 eV on average (1% of the mean value), and by over 0.1 eV in 3 of 32. In tests, mostly of metals' grain boundaries, a new search in a cell of about twice the area changed the easiest direction's value by 0.15 eV on average (8% of the mean value), and by over 0.1 eV in 7 of 12, and the other direction's by 0.13 eV on average (6% of the mean value), and by over 0.1 eV in 3 of 11. One ordered boundary or interface at 0 K isn't a real one, which is more disordered and has many routes.", "lab_check": "This sort missed its lab check, of activation energies in metals. Differences between guests in one metal were off by 0.41 eV, or 148% of their measured size. Differences between metals' self-diffusion were off by 0.50 eV, or 54% of their measured size. Most guests' measurements are of the triple product, which includes segregation, and were compared with the route's top over the guest in the perfect crystal. The median of three of our higher-energy boundaries stood for a polycrystal. Each was taken in its easiest direction, though a real polycrystal needs the harder ones too.", "clean_boundary": {"method": "r²SCAN", "crystal": "fcc", "sigma": 3, "disorientation_deg": 60.0, "energy_J_m2": 0.97, "excess_volume_A": 0.23, "work_of_separation_J_m2": 4.98, "roomiest_hole_radius_A": 2.07, "roomiest_hole_radius_in_the_bulk_A": 1.92, "repeat_in_coincidence_cells": 1, "found_by": "A search of 2,336 trials on interatomic potentials, ranked by the learned PET-MAD, varied the grains' slide, the boundary's number of atoms and its repeat, at the crystal's composition. r²SCAN relaxed the lowest candidates, and this is the lowest of those that ended soundly, or the simplest that ties with it."}, "in_the_perfect_crystal": [{"defect": "the Ir vacancy", "searched": {"PET-MAD": {"starts": 5, "forms": 1, "paths": 1}, "r²SCAN": {"forms": 1, "paths": 1}}, "forms": [{"form": "A", "emptiest_Ir_site_before_it_was_emptied": {"neighbours_A": {"Ir": [2.72, 2.72, 2.72, 2.72, 2.72, 2.72, 2.72, 2.72, 2.72, 2.72, 2.72, 2.72]}, "next_atom_beyond_those_A": 3.84, "Voronoi_volume_A3": 14.2}, "nearest_atom_to_that_site_now_A": 2.68, "over_the_lowest_form_eV": {"r²SCAN": 0.0}}], "formation_energy_eV": {"r²SCAN": 1.67, "PBEsol": 1.91, "RPBE": 1.58}, "main_hops": [{"hop": 1, "between_forms": ["A", "A"], "atoms_that_move_A": [["Ir", 2.64]], "Ir_at_the_top": {"neighbours_A": {"Ir": [2.49, 2.49, 2.49, 2.49, 2.9, 2.9, 2.9, 2.91]}, "next_atom_beyond_those_A": 3.6, "Voronoi_volume_A3": 17.7, "Bader_charge_e": 0.09}, "top_over_its_two_ends_eV": {"r²SCAN": [2.66, 2.66]}, "top_over_the_lowest_form_eV": {"r²SCAN": 2.66}}], "lowest_route_in_any_direction": {"hops_in_a_repeat": 1, "repeat_A": 2.72, "highest_hop": 1, "migration_barrier_eV": {"r²SCAN": 2.66, "PBEsol": 2.8, "RPBE": 2.49}}}, {"defect": "the Ir interstitial", "searched": {"PET-MAD": {"starts": 36, "forms": 2, "paths": 62}, "r²SCAN": {"forms": 2, "paths": 1}}, "forms": [{"form": "A", "Ir_atom_farthest_off_a_site": {"neighbours_A": {"Ir": [2.2, 2.39, 2.39, 2.4, 2.4, 2.76, 2.89, 2.91, 2.91, 2.93]}, "next_atom_beyond_those_A": 3.8, "Voronoi_volume_A3": 12.7, "from_the_nearest_Ir_site_A": 1.1, "Bader_charge_e": -0.03}, "host_atoms_well_off_their_sites": 2, "over_the_lowest_form_eV": {"r²SCAN": 0.0}}, {"form": "B", "Ir_atom_farthest_off_a_site": {"neighbours_A": {"Ir": [2.22, 2.22, 2.22, 2.22]}, "next_atom_beyond_those_A": 3.19, "Voronoi_volume_A3": 13.6, "from_the_nearest_Ir_site_A": 1.66, "Bader_charge_e": 0.2}, "host_atoms_well_off_their_sites": 1, "over_the_lowest_form_eV": {"r²SCAN": 1.78}}], "formation_energy_eV": {"r²SCAN": 9.38, "PBEsol": 9.79, "RPBE": 8.62}, "main_hops": [{"hop": 1, "between_forms": ["A", "A"], "atoms_that_move_A": [["Ir", 1.17], ["Ir", 0.82], ["Ir", 0.81]], "Ir_at_the_top": {"neighbours_A": {"Ir": [2.23, 2.32, 2.36, 2.36, 2.41, 2.56]}, "next_atom_beyond_those_A": 2.98, "Voronoi_volume_A3": 12.6, "Bader_charge_e": 0.02}, "top_over_its_two_ends_eV": {"r²SCAN": [0.09, 0.09]}, "top_over_the_lowest_form_eV": {"r²SCAN": 0.09}}], "lowest_route_in_any_direction": {"hops_in_a_repeat": 2, "repeat_A": 3.84, "highest_hop": 1, "migration_barrier_eV": {"r²SCAN": 0.09, "PBEsol": 0.12, "RPBE": 0.1}}}], "at_the_boundary": [{"defect": "the Ir vacancy", "searched": {"PET-MAD": {"starts": 30, "forms": 7, "paths": 37}, "r²SCAN": {"forms": 7, "paths": 3, "further_tops_looked_at": 1}}, "forms": [{"form": "A", "emptiest_Ir_site_before_it_was_emptied": {"height_A": 3.7, "neighbours_A": {"Ir": [2.69, 2.69, 2.69, 2.69, 2.7, 2.7, 2.7, 2.72, 2.72, 2.75, 2.75, 2.8]}, "next_atom_beyond_those_A": 3.77, "Voronoi_volume_A3": 14.2}, "nearest_atom_to_that_site_now_A": 2.62, "over_the_lowest_form_eV": {"r²SCAN": 0.0}}, {"form": "B", "emptiest_Ir_site_before_it_was_emptied": {"height_A": 4.39, "neighbours_A": {"Ir": [2.69, 2.69, 2.7, 2.72, 2.72, 2.72, 2.72, 2.72, 2.72, 2.74, 2.74, 2.78]}, "next_atom_beyond_those_A": 3.75, "Voronoi_volume_A3": 14.3}, "nearest_atom_to_that_site_now_A": 2.63, "over_the_lowest_form_eV": {"r²SCAN": 0.16}}, {"form": "C", "emptiest_Ir_site_before_it_was_emptied": {"height_A": 1.37, "neighbours_A": {"Ir": [2.62, 2.62, 2.67, 2.69, 2.69, 2.69, 2.69, 2.69, 2.69, 2.72, 2.72]}, "next_atom_beyond_those_A": 3.75, "Voronoi_volume_A3": 14.3}, "nearest_atom_to_that_site_now_A": 2.55, "over_the_lowest_form_eV": {"r²SCAN": 0.28}}, {"form": "D", "emptiest_Ir_site_before_it_was_emptied": {"height_A": 2.84, "neighbours_A": {"Ir": [2.67, 2.67, 2.67, 2.7, 2.72, 2.72, 2.72, 2.72, 2.74, 2.74, 2.75, 2.75]}, "next_atom_beyond_those_A": 3.81, "Voronoi_volume_A3": 14.1}, "nearest_atom_to_that_site_now_A": 2.58, "over_the_lowest_form_eV": {"r²SCAN": 0.35}}, {"form": "E", "emptiest_Ir_site_before_it_was_emptied": {"height_A": 2.01, "neighbours_A": {"Ir": [2.69, 2.69, 2.69, 2.72, 2.72, 2.72, 2.72, 2.74, 2.74, 2.77, 2.8]}, "next_atom_beyond_those_A": 3.81, "Voronoi_volume_A3": 15.3}, "nearest_atom_to_that_site_now_A": 2.66, "over_the_lowest_form_eV": {"r²SCAN": 0.38}}, {"form": "F", "emptiest_Ir_site_before_it_was_emptied": {"height_A": 0.54, "neighbours_A": {"Ir": [2.62, 2.62, 2.67, 2.67, 2.69, 2.69, 2.69, 2.72, 2.72, 2.77]}, "next_atom_beyond_those_A": 3.5, "Voronoi_volume_A3": 15.2}, "nearest_atom_to_that_site_now_A": 2.55, "over_the_lowest_form_eV": {"r²SCAN": 0.45}}, {"form": "G", "emptiest_Ir_site_before_it_was_emptied": {"height_A": 2.01, "neighbours_A": {"Ir": [2.69, 2.69, 2.69, 2.72, 2.72, 2.72, 2.72, 2.74, 2.74, 2.77, 2.8]}, "next_atom_beyond_those_A": 3.81, "Voronoi_volume_A3": 15.3}, "nearest_atom_to_that_site_now_A": 1.53, "host_atoms_well_off_their_sites": 1, "over_the_lowest_form_eV": {"r²SCAN": 1.27}}], "formation_energy_eV": {"r²SCAN": 1.42, "PBEsol": 1.69, "RPBE": 1.36}, "main_hops": [{"hop": 1, "between_forms": ["E", "F"], "atoms_that_move_A": [["Ir", 2.74]], "Ir_at_the_top": {"height_A": 0.79, "neighbours_A": {"Ir": [2.59, 2.59, 2.59, 2.59, 2.78, 2.79, 2.85]}, "next_atom_beyond_those_A": 3.22, "Voronoi_volume_A3": 18.4, "Bader_charge_e": 0.04}, "top_over_its_two_ends_eV": {"r²SCAN": [0.74, 0.67]}, "top_over_the_lowest_form_eV": {"r²SCAN": 1.12}}, {"hop": 2, "between_forms": ["E", "F"], "atoms_that_move_A": [["Ir", 2.82]], "Ir_at_the_top": {"height_A": 0.17, "neighbours_A": {"Ir": [2.57, 2.58, 2.64, 2.64, 2.69, 2.79, 2.8]}, "next_atom_beyond_those_A": 3.26, "Voronoi_volume_A3": 18.4, "Bader_charge_e": 0.04}, "top_over_its_two_ends_eV": {"r²SCAN": [0.86, 0.79]}, "top_over_the_lowest_form_eV": {"r²SCAN": 1.24}}, {"hop": 3, "between_forms": ["E", "G"], "atoms_that_move_A": [["Ir", 1.52]], "Ir_at_the_top": {"height_A": 1.64, "neighbours_A": {"Ir": [2.54, 2.54, 2.62, 2.68, 2.72, 2.97, 3.1, 3.15]}, "next_atom_beyond_those_A": 3.21, "Voronoi_volume_A3": 18.6, "Bader_charge_e": 0.06}, "top_over_its_two_ends_eV": {"r²SCAN": [1.27, 0.38]}, "top_over_the_lowest_form_eV": {"r²SCAN": 1.65}}], "lowest_route_along_[1-10]": {"hops_in_a_repeat": 2, "repeat_A": {"[1-10]": 2.72, "[11-1]": 0.0}, "highest_hop": 3, "migration_barrier_eV": {"r²SCAN": 1.65, "PBEsol": 1.65, "RPBE": 1.47}}, "lowest_route_along_[11-1]": {"hops_in_a_repeat": 4, "repeat_A": {"[1-10]": 0.0, "[11-1]": 6.66}, "highest_hop": 2, "migration_barrier_eV": {"r²SCAN": 1.24, "PBEsol": 1.23, "RPBE": 1.1}}}, {"defect": "the Ir interstitial", "searched": {"PET-MAD": {"starts": 75, "forms": 5, "paths": 283}, "r²SCAN": {"forms": 4, "paths": 2, "further_tops_looked_at": 15}}, "forms": [{"form": "A", "Ir_atom_farthest_off_a_site": {"height_A": 0.28, "neighbours_A": {"Ir": [2.35, 2.43, 2.43, 2.46, 2.46, 2.57, 2.63, 2.63]}, "next_atom_beyond_those_A": 3.32, "Voronoi_volume_A3": 13.1, "from_the_nearest_Ir_site_A": 1.94, "Bader_charge_e": 0.03}, "host_atoms_well_off_their_sites": 1, "over_the_lowest_form_eV": {"r²SCAN": 0.0}}, {"form": "B", "Ir_atom_farthest_off_a_site": {"height_A": 0.28, "neighbours_A": {"Ir": [2.35, 2.43, 2.43, 2.46, 2.46, 2.57, 2.63, 2.63]}, "next_atom_beyond_those_A": 3.32, "Voronoi_volume_A3": 13.1, "from_the_nearest_Ir_site_A": 1.94, "Bader_charge_e": 0.03}, "host_atoms_well_off_their_sites": 1, "over_the_lowest_form_eV": {"r²SCAN": 0.0}}, {"form": "C", "Ir_atom_farthest_off_a_site": {"height_A": 2.23, "neighbours_A": {"Ir": [2.4, 2.4, 2.41, 2.46, 2.6, 2.84, 2.84]}, "next_atom_beyond_those_A": 3.41, "Voronoi_volume_A3": 15.4, "from_the_nearest_Ir_site_A": 1.38, "Bader_charge_e": 0.06}, "host_atoms_well_off_their_sites": 3, "over_the_lowest_form_eV": {"r²SCAN": 0.82}}, {"form": "D", "Ir_atom_farthest_off_a_site": {"height_A": 0.01, "neighbours_A": {"Ir": [2.4, 2.42, 2.48, 2.51, 2.7, 2.78, 2.79, 2.79, 2.85]}, "next_atom_beyond_those_A": 3.41, "Voronoi_volume_A3": 14.7, "from_the_nearest_Ir_site_A": 1.6, "Bader_charge_e": 0.03}, "host_atoms_well_off_their_sites": 3, "over_the_lowest_form_eV": {"r²SCAN": 2.3}}], "formation_energy_eV": {"r²SCAN": 4.09, "PBEsol": 4.3, "RPBE": 3.74}, "main_hops": [{"hop": 1, "between_forms": ["B", "A"], "atoms_that_move_A": [["Ir", 2.13], ["Ir", 1.92]], "Ir_at_the_top": {"height_A": 0.63, "neighbours_A": {"Ir": [2.3, 2.38, 2.4, 2.54, 2.58, 2.59, 2.72, 2.86]}, "next_atom_beyond_those_A": 3.01, "Voronoi_volume_A3": 13.7, "Bader_charge_e": -0.0}, "top_over_its_two_ends_eV": {"r²SCAN": [0.97, 0.97]}, "top_over_the_lowest_form_eV": {"r²SCAN": 0.97}}], "lowest_route_along_[1-10]": {"hops_in_a_repeat": 4, "repeat_A": {"[1-10]": 5.44, "[11-1]": 6.66}, "highest_hop": 1, "migration_barrier_eV": {"r²SCAN": 0.97, "PBEsol": 0.91, "RPBE": 0.87}}, "lowest_route_along_[11-1]": {"hops_in_a_repeat": 4, "repeat_A": {"[1-10]": 5.44, "[11-1]": 6.66}, "highest_hop": 1, "migration_barrier_eV": {"r²SCAN": 0.97, "PBEsol": 0.91, "RPBE": 0.87}}}], "result": {"in the perfect crystal": {"carried_in_r²SCAN_by": "the Ir vacancy", "activation_energy_eV": {"r²SCAN": 4.33, "PBEsol": 4.71, "RPBE": 4.07}}, "along [1-10]": {"carried_in_r²SCAN_by": "the Ir vacancy", "activation_energy_eV": {"r²SCAN": 3.07, "PBEsol": 3.34, "RPBE": 2.83}}, "along [11-1]": {"carried_in_r²SCAN_by": "the Ir vacancy", "activation_energy_eV": {"r²SCAN": 2.66, "PBEsol": 2.92, "RPBE": 2.46}}, "easiest_direction_less_the_perfect_crystal_eV": {"r²SCAN": -1.66, "PBEsol": -1.79, "RPBE": -1.61}, "agreement": "The methods agree on the sign. In r²SCAN, PBEsol and RPBE the activation energy is lower along the boundary. They span 0.18 eV, or 10% of the largest.", "log10_rates": {"about": "The common logarithm of (kT/h) exp(−E/kT), per second, with that activation energy as E. The prefactor is assumed, and entropies and correlation are left out, so it may be off by a few powers of ten.", "at_100_C": {"easiest direction": {"r²SCAN": -23.0, "PBEsol": -26.5, "RPBE": -20.3, "spread": 6.2}, "perfect crystal": {"r²SCAN": -45.6, "PBEsol": -50.7, "RPBE": -42.1, "spread": 8.6}}, "at_400_C": {"easiest direction": {"r²SCAN": -6.8, "PBEsol": -8.7, "RPBE": -5.3, "spread": 3.4}, "perfect crystal": {"r²SCAN": -19.3, "PBEsol": -22.1, "RPBE": -17.3, "spread": 4.8}}}}, "structures": {"of": "the Ir vacancy, at the boundary, relaxed in r²SCAN", "cell_A": [[5.4376, 6.6597, 0.0], [-5.4376, 6.6597, 0.0], [0.0, 0.0, 25.5687]], "boundary_at_z_A": 12.78, "symbols": "Ir Ir Ir Ir Ir Ir Ir Ir Ir Ir Ir Ir Ir Ir Ir Ir Ir Ir Ir Ir Ir Ir Ir Ir Ir Ir Ir Ir Ir Ir Ir Ir Ir Ir Ir Ir Ir Ir Ir Ir Ir Ir Ir Ir Ir Ir Ir Ir Ir Ir Ir Ir Ir Ir Ir Ir Ir Ir Ir Ir Ir Ir Ir Ir Ir Ir Ir Ir Ir Ir Ir Ir Ir Ir Ir Ir Ir Ir Ir Ir Ir Ir Ir Ir Ir Ir Ir Ir Ir Ir Ir Ir Ir Ir Ir Ir Ir Ir Ir Ir Ir Ir Ir Ir Ir Ir Ir Ir Ir Ir Ir Ir Ir Ir Ir Ir Ir Ir Ir Ir Ir Ir Ir Ir Ir Ir Ir", "lowest_form_A": [[-0.68, 8.27, 0.54], [-2.04, 12.76, 1.37], [-2.04, 9.43, 24.2], [-0.68, 11.6, 25.03], [2.04, 1.61, 0.54], [0.68, 6.1, 1.37], [0.68, 2.77, 24.2], [2.04, 4.94, 25.03], [2.04, 8.27, 0.54], [0.68, 12.76, 1.37], [0.68, 9.43, 24.2], [2.04, 11.6, 25.03], [4.76, 8.27, 0.54], [3.4, 12.76, 1.37], [3.4, 9.43, 24.2], [4.76, 11.6, 25.03], [-0.68, 10.52, 2.01], [-2.04, 8.32, 2.85], [-0.68, 12.75, 3.71], [-2.04, 10.54, 4.41], [-0.69, 8.33, 5.22], [-2.04, 12.75, 6.06], [-0.69, 10.53, 6.79], [-2.04, 8.36, 7.59], [-0.7, 12.74, 8.4], [-0.7, 8.36, 9.92], [-2.04, 12.78, 10.74], [-0.71, 10.58, 11.34], [-2.04, 8.41, 12.21], [-2.04, 11.71, 13.29], [-0.68, 7.21, 14.13], [-2.04, 9.45, 14.78], [-0.68, 11.65, 15.6], [-2.04, 7.22, 16.46], [-0.68, 9.44, 17.17], [-2.04, 11.65, 17.98], [-0.68, 7.2, 18.81], [-2.04, 9.44, 19.52], [-0.68, 11.65, 20.34], [-2.04, 7.2, 21.16], [-0.68, 9.42, 21.86], [-2.04, 11.65, 22.72], [-0.68, 7.19, 23.55], [2.04, 3.86, 2.01], [0.68, 1.66, 2.84], [2.04, 6.09, 3.71], [0.68, 3.88, 4.41], [2.04, 1.67, 5.22], [0.68, 6.11, 6.04], [2.04, 3.87, 6.79], [0.69, 1.68, 7.57], [2.05, 6.08, 8.4], [0.68, 3.9, 9.08], [2.05, 1.7, 9.92], [0.68, 6.14, 10.75], [2.06, 3.92, 11.34], [0.68, 1.74, 12.23], [0.68, 5.04, 13.29], [2.03, 0.55, 14.13], [0.68, 2.79, 14.78], [2.04, 4.99, 15.6], [0.68, 0.56, 16.46], [2.04, 2.78, 17.17], [0.68, 4.99, 17.98], [2.04, 0.54, 18.81], [0.68, 2.78, 19.52], [2.04, 4.99, 20.34], [0.68, 0.55, 21.16], [2.04, 2.76, 21.86], [0.68, 4.99, 22.72], [2.04, 0.53, 23.55], [2.04, 10.52, 2.04], [0.68, 8.32, 2.84], [2.04, 12.76, 3.7], [0.68, 10.54, 4.41], [2.04, 8.33, 5.23], [0.68, 12.77, 6.04], [2.04, 10.54, 6.75], [0.67, 8.34, 7.57], [2.04, 12.78, 8.39], [0.68, 10.56, 9.08], [2.03, 8.33, 9.94], [0.67, 12.8, 10.75], [2.03, 10.54, 11.4], [0.68, 8.39, 12.23], [0.67, 11.7, 13.29], [2.04, 7.22, 14.14], [0.68, 9.45, 14.78], [2.03, 11.65, 15.6], [0.68, 7.22, 16.46], [2.04, 9.44, 17.17], [0.68, 11.65, 17.98], [2.04, 7.2, 18.8], [0.68, 9.44, 19.52], [2.04, 11.65, 20.34], [0.68, 7.2, 21.16], [2.04, 9.42, 21.86], [0.68, 11.65, 22.72], [2.04, 7.19, 23.55], [4.76, 10.52, 2.04], [3.4, 8.32, 2.85], [4.76, 12.76, 3.7], [3.4, 10.55, 4.41], [4.76, 8.32, 5.22], [3.4, 12.78, 6.04], [4.76, 10.54, 6.75], [3.4, 8.32, 7.57], [4.76, 12.78, 8.39], [3.4, 10.56, 9.08], [4.75, 8.33, 9.94], [3.4, 12.8, 10.76], [4.76, 10.54, 11.4], [3.4, 8.38, 12.23], [3.39, 11.71, 13.3], [4.76, 7.22, 14.14], [3.4, 9.45, 14.77], [4.76, 11.65, 15.6], [3.4, 7.22, 16.46], [4.76, 9.44, 17.17], [3.4, 11.65, 17.99], [4.76, 7.2, 18.8], [3.4, 9.44, 19.52], [4.76, 11.65, 20.34], [3.4, 7.2, 21.16], [4.76, 9.42, 21.86], [3.4, 11.65, 22.72], [4.76, 7.19, 23.55]], "top_of_the_easiest_route_A": [[-0.68, 8.27, 0.54], [-2.04, 12.76, 1.37], [-2.04, 9.43, 24.2], [-0.68, 11.6, 25.03], [2.04, 1.61, 0.54], [0.68, 6.1, 1.37], [0.68, 2.77, 24.2], [2.04, 4.94, 25.03], [2.04, 8.27, 0.54], [0.68, 12.76, 1.37], [0.68, 9.43, 24.2], [2.04, 11.6, 25.03], [4.76, 8.27, 0.54], [3.4, 12.76, 1.37], [3.4, 9.43, 24.2], [4.76, 11.6, 25.03], [-0.68, 10.52, 2.01], [-2.04, 8.32, 2.84], [-0.68, 12.75, 3.7], [-2.04, 10.53, 4.4], [-0.68, 8.32, 5.22], [-2.04, 12.76, 6.04], [-0.68, 10.53, 6.75], [-2.04, 8.31, 7.58], [-0.69, 12.74, 8.41], [-2.04, 10.56, 9.09], [-0.69, 8.3, 9.93], [-0.67, 10.52, 11.39], [-2.04, 8.4, 12.23], [-2.05, 12.32, 12.61], [-0.69, 7.24, 14.15], [-2.04, 9.46, 14.83], [-0.69, 11.67, 15.62], [-2.04, 7.25, 16.48], [-0.69, 9.46, 17.18], [-2.04, 11.67, 18.0], [-0.68, 7.22, 18.82], [-2.04, 9.46, 19.53], [-0.68, 11.66, 20.35], [-2.04, 7.21, 21.17], [-0.68, 9.43, 21.87], [-2.04, 11.66, 22.72], [-0.68, 7.19, 23.56], [2.04, 3.86, 2.01], [0.68, 1.66, 2.84], [2.04, 6.09, 3.7], [0.68, 3.87, 4.4], [2.04, 1.66, 5.22], [0.68, 6.1, 6.03], [2.04, 3.87, 6.75], [0.68, 1.65, 7.57], [2.05, 6.08, 8.41], [0.69, 3.88, 9.1], [2.04, 1.64, 9.93], [0.72, 6.12, 10.79], [2.02, 3.86, 11.39], [0.68, 1.73, 12.23], [0.74, 5.1, 13.3], [2.04, 0.58, 14.15], [0.7, 2.85, 14.76], [2.04, 5.01, 15.62], [0.68, 0.58, 16.48], [2.04, 2.8, 17.18], [0.68, 5.01, 17.98], [2.04, 0.56, 18.82], [0.68, 2.79, 19.53], [2.04, 5.0, 20.35], [0.68, 0.56, 21.17], [2.04, 2.77, 21.87], [0.68, 5.0, 22.72], [2.04, 0.53, 23.56], [2.04, 10.52, 2.01], [0.68, 8.32, 2.84], [2.03, 12.75, 3.71], [0.68, 10.53, 4.4], [2.04, 8.32, 5.23], [0.68, 12.76, 6.03], [2.04, 10.52, 6.77], [0.68, 8.31, 7.57], [2.03, 12.76, 8.4], [0.66, 10.54, 9.1], [2.04, 8.29, 9.94], [0.63, 12.78, 10.78], [2.04, 10.53, 11.43], [0.67, 8.39, 12.23], [0.61, 11.76, 13.3], [2.03, 7.27, 14.2], [0.65, 9.51, 14.76], [2.03, 11.68, 15.6], [0.67, 7.24, 16.48], [2.03, 9.46, 17.17], [0.67, 11.67, 17.98], [2.04, 7.22, 18.82], [0.68, 9.45, 19.53], [2.03, 11.66, 20.33], [0.68, 7.22, 21.17], [2.04, 9.44, 21.86], [0.68, 11.66, 22.72], [2.04, 7.19, 23.56], [4.76, 10.52, 2.01], [3.4, 8.31, 2.84], [4.76, 12.75, 3.71], [3.4, 10.52, 4.4], [4.76, 8.32, 5.23], [3.4, 12.77, 6.05], [4.76, 10.52, 6.77], [3.4, 8.3, 7.6], [4.77, 12.76, 8.4], [3.4, 10.54, 9.1], [4.75, 8.29, 9.94], [3.4, 12.77, 10.78], [4.75, 10.53, 11.43], [3.4, 8.32, 12.22], [3.39, 11.73, 13.32], [4.76, 7.27, 14.2], [3.4, 9.49, 14.79], [4.76, 11.68, 15.6], [3.4, 7.23, 16.48], [4.76, 9.46, 17.17], [3.4, 11.68, 17.97], [4.76, 7.22, 18.82], [3.4, 9.45, 19.52], [4.76, 11.66, 20.33], [3.4, 7.21, 21.17], [4.75, 9.44, 21.86], [3.4, 11.66, 22.72], [4.76, 7.19, 23.56]]}, "run_times": ["search for forms and paths on the learned potential PET-MAD, 2 runs (127 to 129 atoms): 438 to 1,077 s each on 16 vCPUs (AMD EPYC, Intel Xeon).", "r²SCAN relaxations of forms, paths and saddles in the DFT code, 19 runs (127 to 129 atoms): 38 to 2,331 s each on 16 vCPUs (AMD EPYC, Intel Xeon).", "search for forms and paths on the learned potential PET-MAD, 11 runs (107 to 129 atoms): 2 to 502 s each on 8 vCPUs (AMD EPYC, Intel Xeon).", "r²SCAN single point, with a search for lower electronic states, in the DFT code, 22 runs (107 to 129 atoms): 40 to 55 s each on one H200.", "PBEsol stresses of the perfect crystal, for its lattice, in the DFT code (1 atoms): 5 s on 16 vCPUs (AMD EPYC).", "PBEsol single point, with a search for lower electronic states, in the DFT code, 7 runs (127 to 129 atoms): 18 to 23 s each on one H200.", "RPBE stresses of the perfect crystal, for its lattice, in the DFT code (1 atoms): 5 s on 16 vCPUs (AMD EPYC).", "RPBE single point, with a search for lower electronic states, in the DFT code, 7 runs (127 to 129 atoms): 19 to 20 s each on one H200.", "r²SCAN relaxations of forms, paths and saddles in the DFT code, 5 runs (107 to 109 atoms): 592 to 1,720 s each on 8 vCPUs (AMD EPYC).", "PBEsol single point, with a search for lower electronic states, in the DFT code, 5 runs (107 to 109 atoms): 218 to 242 s each on 8 vCPUs (AMD EPYC, Intel Xeon).", "RPBE single point, with a search for lower electronic states, in the DFT code, 5 runs (107 to 109 atoms): 185 to 425 s each on 8 vCPUs (AMD EPYC).", "r²SCAN single point, with a search for lower electronic states, in the DFT code (109 atoms): 43 s on one H100."]}